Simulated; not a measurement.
{"title": "Diffusion of P through Pd, as an interstitial", "series": ["Light impurities in Pd, between the sites", "P in elemental metals, between the sites"], "method": "Plane-wave PAW DFT in VASP 6.6.1, in a neutral periodic cell of the ideal crystal, of fixed size, with no spin–orbit coupling. The supercells have no spin, though PBEsol tested the guest's main structures for a moment. The learned potentials PET-OMat-S 1.0 and PET-MAD-S 1.6 proposed structures and shaped the optimiser's steps, and give none of the values. r²SCAN relaxed them with quicker settings: a coarse 2×2×2 k-mesh, a smearing of 0.2 eV, a cutoff of 400 eV, and softer PAW datasets, some with fewer semicore shells. Those also gave the guest's force constants, by central differences with the host held still. Its final energies are single points at 500 eV, with the recommended or harder datasets, on a 5×5×5 mesh in the coarse mesh's density (Harris's energy), extrapolated from a smearing of 0.1 eV to none. For those each structure was given any symmetry that it had within 0.1 Å, and stretched to those datasets' lattice, which was relaxed at 800 eV. r²SCAN+rVV10, PBEsol and RPBE gave single points at those structures on the coarse mesh, stretched to each one's own lattice (for r²SCAN+rVV10 only to first order, by the pressure), and take r²SCAN's correction for the mesh and its force constants. Each relaxed its own gases and elements.", "search": "Between them the potentials found 4 forms and tried 25 paths. r²SCAN's runs on those that could matter numbered 5 for single points, 1 for relaxations and 3 for searches for saddles. Each new saddle that converged was followed down to its ends. Twenty random cases were searched again, harder and from another seed but with the same potentials. They gave no path that was over 0.02 eV (1%) lower. The guest may push out a host atom that stays near, but the crystal has no other defect. In a real film, grain boundaries are often much faster than the lattice.", "definitions": "A migration barrier is the highest saddle of the lowest path found on which the guest can travel without end in those directions, over its lowest form. Directions are on the conventional cell's three axes. The diffusivity is a lone interstitial's, from harmonic transition-state theory for each hop found, summed over the crystal's network of them. It counts only the guest's own vibrations, and leaves out the host's, tunnelling, recrossing, expansion, melting and changes of phase. The theory fails where a barrier is under a few kT, and an error of 0.1 eV is 0.75 decades at 400 °C. The activation energy and D₀ are those of the tangent to ln D against 1/kT. The permeability is the interstitials' steady flux times a film's thickness, with 1 bar of each named gas on one side and no guest on the other. It assumes a dilute solution, surfaces in equilibrium with the gases, and that no compound of the guest forms, so under a reactive gas it's only a coefficient, to be scaled down to the guest's real activity. A relaxation volume is the defect's swelling of the crystal at a fixed shape: the rise in the cell's pressure times its volume, over the bulk modulus for an even scaling of the perfect crystal. A free crystal's can differ much where the crystal is anisotropic or its atoms shift under pressure, and a small one even in sign. The strain energy is roughly what the even swelling would release, and hasn't been taken off.", "known_errors": "We found no sound measurement for this sort of guest and host, so these values are unchecked. In tests, a still finer mesh moved barriers by up to 0.04 eV (3%) in eight cases, harder datasets at 600 eV by up to 0.01 eV (1%) in six, and a self-consistent density by as much in five. The fine mesh's own correction can be 0.2 eV (about 10%), so the path that the coarse one chose may not be quite the lowest. The cell's size wasn't tested. Relaxation volumes come from the coarse mesh, and were up to 12% off for five interstitials, and probably about 20% for copper's vacancy, though one doubtful test gave 50%. A hop that seemed to lie well under the highest had only one single point, which can miss its top.", "doubts": ["With spin, r²SCAN makes this crystal ferromagnetic, though PBEsol doesn't. These runs leave that out."], "host": {"name": "Pd", "structure": "face-centred cubic", "space_group": "Fm-3m (225)", "r²SCAN lattice constants, Å": [3.915, 3.915, 3.915], "r²SCAN bulk modulus, under a uniform stretch with no relaxation, GPa": 184, "supercell": "108 sites, about 12 Å or more from their images"}, "traps": "In r²SCAN, a vacancy binds this guest by 0.92 eV. Such traps lower the effective diffusivity, but not the steady permeation by interstitials.", "values": {"migration barrier in all three dimensions, eV": {"static": {"r²SCAN": 1.38, "r²SCAN+rVV10": 1.41, "PBEsol": 1.51, "RPBE": 1.27}, "with zero-point energies": {"r²SCAN": 1.35, "r²SCAN+rVV10": 1.38, "PBEsol": 1.48, "RPBE": 1.24}}, "agreement": "r²SCAN, r²SCAN+rVV10, PBEsol and RPBE put the lowest static barrier from 1.27 to 1.51 eV, a spread of 17% of r²SCAN's value.", "diffusivity": {"log₁₀ D, with D in m²/s": {"100 °C": {"r²SCAN": -24.2, "r²SCAN+rVV10": -24.6, "PBEsol": -26.0, "RPBE": -22.7}, "400 °C": {"r²SCAN": -15.9, "r²SCAN+rVV10": -16.2, "PBEsol": -16.9, "RPBE": -15.1}, "800 °C": {"r²SCAN": -12.1, "r²SCAN+rVV10": -12.2, "PBEsol": -12.7, "RPBE": -11.6}}, "activation energy at 400 °C, eV": {"r²SCAN": 1.38, "r²SCAN+rVV10": 1.41, "PBEsol": 1.51, "RPBE": 1.27}, "log₁₀ D₀ at 400 °C, with D₀ in m²/s": {"r²SCAN": -5.6, "r²SCAN+rVV10": -5.6, "PBEsol": -5.6, "RPBE": -5.6}}, "log₁₀ of the permeability, in atoms m⁻¹ s⁻¹": {"under P₂": {"100 °C": {"r²SCAN": 29.3, "r²SCAN+rVV10": 30.1, "PBEsol": 27.0, "RPBE": 25.7}, "400 °C": {"r²SCAN": 24.3, "r²SCAN+rVV10": 24.8, "PBEsol": 23.1, "RPBE": 22.3}, "800 °C": {"r²SCAN": 22.1, "r²SCAN+rVV10": 22.4, "PBEsol": 21.3, "RPBE": 20.8}}, "under PH₃ and H₂": {"100 °C": {"r²SCAN": 22.9, "r²SCAN+rVV10": 23.7, "PBEsol": 19.3, "RPBE": 21.5}, "400 °C": {"r²SCAN": 23.3, "r²SCAN+rVV10": 23.7, "PBEsol": 21.2, "RPBE": 22.4}, "800 °C": {"r²SCAN": 23.5, "r²SCAN+rVV10": 23.8, "PBEsol": 22.2, "RPBE": 23.0}}}}, "the lowest form, in r²SCAN": {"form": "The guest lies 1.96 Å from the nearest site, which is one of Pd.", "guest's nearest atoms' distances, Å": {"Pd": [2.17, 2.17, 2.17, 2.17, 2.17, 2.17]}, "guest's Bader charge, e": 0.7, "guest's Bader volume, Å³": 9.1, "quanta of the guest's vibrations, meV": [53, 53, 53], "relaxation volume, Å³": 19.5, "strain energy of the fixed cell, eV": 0.13, "atoms around the guest (x y z from it, Å)": "Pd 0.00 0.00 -2.17; Pd 0.00 0.00 2.17; Pd -2.17 0.00 0.00; Pd 2.17 0.00 0.00; Pd 0.00 -2.17 0.00; Pd 0.00 2.17 0.00; Pd -1.98 -1.98 -1.98; Pd -1.98 1.98 -1.98; Pd 1.98 -1.98 -1.98; Pd 1.98 1.98 -1.98; Pd -1.98 -1.98 1.98; Pd -1.98 1.98 1.98; Pd 1.98 -1.98 1.98; Pd 1.98 1.98 1.98"}, "the highest saddle for travel in all three dimensions, in r²SCAN": {"on a hop in which": "the guest moves 2.77 Å", "form": "The guest lies 1.38 Å from the nearest site, which is one of Pd.", "guest's nearest atoms' distances, Å": {"Pd": [2.06, 2.06, 2.32, 2.32, 2.32, 2.32]}, "guest's Bader charge, e": 0.69, "guest's Bader volume, Å³": 9.7, "quanta of the guest's vibrations across the path, meV": [33, 75], "relaxation volume, Å³": 22.2, "strain energy of the fixed cell, eV": 0.17, "atoms around the guest (x y z from it, Å)": "Pd 1.46 -1.46 0.00; Pd -1.46 1.46 0.00; Pd 0.97 0.97 -1.87; Pd -0.97 -0.97 -1.87; Pd 0.97 0.97 1.87; Pd -0.97 -0.97 1.87; Pd -2.99 -0.96 0.00; Pd 2.99 0.96 0.00; Pd 0.96 2.99 0.00; Pd -0.96 -2.99 0.00"}, "path": {"about": "These hops can be repeated without end, with any steps between forms that differ by under 0.35 Å, which are taken to have no barrier and aren't listed. Energies here are r²SCAN's with the quicker settings, which can be 0.1 eV or more off, over form A, which is the lowest. A form with no energy wasn't fully relaxed in DFT, and its shape may be a learned potential's.", "forms": {"A": {"energy, eV": 0.0, "form": "The guest lies 1.96 Å from the nearest site, which is one of Pd.", "guest's nearest atoms' distances, Å": {"Pd": [2.17, 2.17, 2.17, 2.17, 2.17, 2.17]}}, "B": {"energy, eV": null, "form": "The guest lies 1.67 Å from the nearest site, which is one of Pd.", "guest's nearest atoms' distances, Å": {"Pd": [2.09, 2.1, 2.1, 2.1]}}}, "hops": [{"from": "A", "to": "B", "in which": "the guest moves 1.7 Å", "top, eV": 1.46}, {"from": "B", "to": "A", "in which": "the guest moves 1.7 Å", "top, eV": 1.46}]}, "run_times": ["a perfect crystal, relaxed in r²SCAN in VASP, 3 runs (1 atoms): 55 to 82 s each on 32 vCPUs (AMD EPYC).", "a perfect crystal, relaxed in PBEsol in VASP, 2 runs (1 atoms): 44 to 87 s each on 32 vCPUs (AMD EPYC).", "a perfect crystal, relaxed in RPBE in VASP, 2 runs (1 atoms): 51 to 67 s each on 32 vCPUs (AMD EPYC).", "a perfect crystal, relaxed in r²SCAN+rVV10 in VASP, 2 runs (1 atoms): 38 to 64 s each on 32 vCPUs (AMD EPYC).", "a reference gas, relaxed in r²SCAN in VASP, with its vibrations, 3 runs (2 to 4 atoms): 186 to 377 s each on 16 vCPUs (AMD EPYC).", "a reference gas, relaxed in PBEsol in VASP, with its vibrations, 3 runs (2 to 4 atoms): 65 to 195 s each on 16 vCPUs (AMD EPYC, Intel Xeon).", "a reference gas, relaxed in RPBE in VASP, with its vibrations, 3 runs (2 to 4 atoms): 90 to 153 s each on 16 vCPUs (AMD EPYC).", "a reference gas, relaxed in r²SCAN+rVV10 in VASP, with its vibrations, 3 runs (2 to 4 atoms): 446 to 859 s each on 16 vCPUs (AMD EPYC).", "single points in r²SCAN and r²SCAN+rVV10 in VASP, with Bader charges by critic2, and r²SCAN's levels on the fine mesh, 4 runs (108 to 109 atoms): 3,305 to 5,214 s each on 32 vCPUs (AMD EPYC, Intel Xeon).", "a PBEsol single point in VASP, on the coarse mesh, 4 runs (108 to 109 atoms): 579 to 895 s each on 16 vCPUs (AMD EPYC, Intel Xeon).", "a RPBE single point in VASP, on the coarse mesh, 4 runs (108 to 109 atoms): 672 to 1,020 s each on 16 vCPUs (AMD EPYC, Intel Xeon).", "a search for forms and paths with the learned potential PET-OMat-S 1.0, which only proposes structures (109 atoms): 262 s on 8 vCPUs (AMD EPYC).", "a search for forms and paths with the learned potential PET-MAD-S 1.6, which only proposes structures (109 atoms): 441 s on 8 vCPUs (Intel Xeon).", "the choice of the next runs, with any further paths from the learned potential PET-OMat-S 1.0, 6 runs: 2 to 3 s each on 4 vCPUs (AMD EPYC).", "a r²SCAN single point in VASP, to screen a proposed structure, 5 runs (109 atoms): 1,067 to 1,773 s each on 16 vCPUs (AMD EPYC).", "a r²SCAN relaxation in VASP, with the guest's force constants (109 atoms): 3,434 s on 32 vCPUs (Intel Xeon).", "a r²SCAN search for a saddle in VASP, with the guest's force constants and a descent to its ends, 3 runs (109 atoms): 4,945 to 8,301 s each on 32 vCPUs (AMD EPYC, Intel Xeon).", "PBEsol single points in VASP, with and without spin, 2 runs (109 atoms): 2,076 to 2,176 s each on 16 vCPUs (Intel Xeon)."]}